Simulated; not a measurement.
{"material": "P4₂/mnm ZnF₂(100) on Pnma SrIn₂O₄(001)", "family": "junctions of semiconductors and insulators", "design": {"substrate": "SrIn2O4", "film": "ZnF2", "fit": 1}, "method": "One abrupt interface between two stoichiometric slabs in vacuum, at 0 K, with the film strained to the substrate. Indices are on the axes of each space group's standard setting. Each crystal was relaxed beforehand in r²SCAN+rVV10 in VASP. The learned potential PET-MAD ranked its faces and endings, and with D3 chose the arrangement, and but for magnetic metals and some other magnets set the film's thinning and inner displacements and each slab's far face, which DFT holds as they are. r²SCAN+rVV10 in our DFT code (PAW, 480 eV, dipole correction) relaxed up to 6 Å on each side of the interface, and the same atoms of each slab alone, for up to three pairs of endings. The values are those of the pair with the highest work of separation less the cost of its two cuts, which is the potential's less what the bare slabs gain in DFT. Band edges are those of the unstrained bulk crystals in HSE06, plus any spin–orbit shift from r²SCAN in VASP, lined up by the atoms' potentials in each slab's middle, and followed to the interface along any field there.", "check_against_measurements": {"summary": "The valence offsets were compared with published measurements on 103 pairs, whatever face was measured, and the conduction offsets on 40, many of them derived from measured gaps. They were 0.91 and 0.93 eV off (root mean square). Half of the valence offsets were within 0.38 eV, but 19 missed by over 1 eV, and the worst by 3.9 eV. Sorted afterwards, those with a face that is said to be made neutral by a partly filled plane, or with a warning of a field, did no better than predicting no change, and those with a gap of over 6 eV were about 1.2 eV off. The work and the dipole are unchecked. About a fifth of the library was added after this comparison: most of its magnets, ordered alloys and semimetals, every crystal of over 24 atoms, and those with Pr, Nd or a noble gas.", "properties": {"valence offset": {"bar": "missed, with a mean error in a change of 0.92 eV, against a bar of 0.35 and 1.76 for predicting no change", "least_change_taken_as_resolved": "0.95 eV"}, "conduction offset": {"bar": "missed, with a mean error in a change of 0.70 eV, against a bar of 0.35 and 1.42 for predicting no change", "least_change_taken_as_resolved": "0.95 eV"}}}, "warnings": ["Only those faces of SrIn₂O₄ that have small cells were tried, so it may have one of lower energy.", "Nothing tests how far the two crystals would react in time, or whether this interface could be grown. Other faces, endings or oxygen contents can give very different values."], "caution": "Some of these results are doubtful; see the notes after them.", "substrate": {"formula": "SrIn2O4", "space_group": "Pnma", "lattice_lengths_A": [9.829, 3.275, 11.516], "face": "(001)", "cells_in_the_ending": 1, "outer_planes_before_relaxing": "O, SrO at 0.7 Å, In₂ at 1.3 Å, O at 1.6 Å", "on_the_relaxed_bare_face": "each element's outermost atom lies at a depth of 0.0 Å for O, 0.7 Å for Sr and 1.0 Å for In", "hse06_gap_eV": 3.49, "r2scan_rvv10_gap_without_spin_orbit_coupling_eV": 2.58, "spin_orbit_coupling_included": true, "bare_ionisation_energy_eV": 6.8, "bare_electron_affinity_eV": 3.31}, "film": {"formula": "ZnF2", "space_group": "P4_2/mnm", "lattice_lengths_A": [4.683, 4.683, 3.132], "face": "(100)", "cells_in_the_ending": 1, "outer_planes_before_relaxing": "F, Zn at 0.9 Å, F at 1.8 Å, F at 2.3 Å", "on_the_relaxed_bare_face": "each element's outermost atom lies at a depth of 0.0 Å for F and 0.9 Å for Zn", "note": "The lattice lengths are the unstrained crystal's, and the bare levels the strained film's.", "hse06_gap_eV": 6.15, "r2scan_rvv10_gap_without_spin_orbit_coupling_eV": 4.2, "spin_orbit_coupling_included": true, "bare_ionisation_energy_eV": 10.15, "bare_electron_affinity_eV": 3.99}, "fit": "2 cells of ZnF₂(100) on 1 of SrIn₂O₄(001), with [001] along [010], in 32.2 Å² and 104 atoms; the film is strained by +4.9% and +4.6% in the plane and −7.1% along its normal", "values": {"valence_offset_eV": -2.39, "conduction_offset_eV": 0.28, "work_of_separation_J_per_m2": 1.86, "shortest_distance_across_A": 1.86, "interface_dipole_eV": 0.96, "alignment": "straddling (type I), with the lower conduction edge in SrIn₂O₄ and the higher valence edge in SrIn₂O₄"}, "standard_errors": {}, "definitions": {"valence_offset_eV": "The film's valence edge less the substrate's.", "conduction_offset_eV": "The film's conduction edge less the substrate's.", "work_of_separation_J_per_m2": "The energy to part the interface into two relaxed slabs, with the film still strained.", "shortest_distance_across_A": "The shortest distance between an atom of the substrate and one of the film.", "interface_dipole_eV": "How far joining raises the film's levels against the substrate's, from where a common vacuum level puts them."}, "search": ["the learned potential PET-MAD, with D3's dispersion, relaxed 32 placings, and has a work of separation of 1.91 J/m² for this one", "SrIn₂O₄ ends, before relaxing and in one cell of its face, in O, SrO at 0.7 Å, In₂ at 1.3 Å, O at 1.6 Å", "ZnF₂ ends, before relaxing and in one cell of its face, in F, Zn at 0.9 Å, F at 1.8 Å, F at 2.3 Å"], "other_endings": [], "bonding": "shortest distance across 1.86 Å (Zn–O, the film's atom first); contacts within 1.17 times their covalent radii and 0.7 Å of both atoms' shortest: Zn–O 3.1 per nm² at 1.86 Å, F–In 3.1 per nm² at 2.26 Å, F–Sr 9.3 per nm² at 2.38–2.84 Å", "structure": {"cell_A": [[3.275, 0.0, 0.0], [0.0, 9.829, 0.0], [0.0, 0.0, 53.76]], "symbols": "O O Sr In In O O O O In In Sr O O O O Sr In In O O O O In In Sr O O O O Sr In In O O O O In In Sr O O O O Sr In In O O O O In In Sr O O F Zn F F Zn F F Zn F F Zn F F Zn F F Zn F F Zn F F Zn F F Zn F F Zn F F Zn F F Zn F F Zn F F Zn F F Zn F F Zn F", "substrate_atoms": 56, "positions_from_the_learned_potential_A": [[0.82, 9.71, 6.83], [2.46, 2.83, 7.44], [0.82, 7.48, 7.58], [0.82, 4.0, 7.94], [2.46, 0.72, 7.81], [2.45, 5.59, 8.03], [2.46, 8.48, 9.04], [0.82, 1.16, 9.43], [0.82, 4.18, 10.04], [0.82, 9.05, 10.41], [2.46, 5.62, 10.41], [2.46, 2.37, 10.88], [0.82, 6.92, 11.06], [2.46, 9.59, 11.7], [2.46, 4.69, 12.41], [0.82, 2.03, 12.98], [2.46, 7.31, 13.15], [2.46, 0.69, 13.63], [0.82, 4.12, 13.69], [0.82, 9.04, 14.05], [0.82, 6.11, 14.67], [2.46, 3.72, 15.15], [2.46, 0.79, 15.77], [2.46, 5.71, 16.13], [0.82, 9.14, 16.19], [0.82, 2.51, 16.67], [2.46, 7.8, 16.84], [0.82, 5.13, 17.41], [0.82, 0.22, 18.16], [2.46, 2.88, 18.74], [0.82, 7.43, 18.91], [0.82, 4.23, 19.39], [2.46, 0.8, 19.44], [2.46, 5.71, 19.81], [2.46, 8.64, 20.43], [0.82, 1.19, 20.91], [0.82, 4.12, 21.53], [0.82, 9.03, 21.89], [2.46, 5.6, 21.95], [2.46, 2.4, 22.42], [0.82, 6.95, 22.59], [2.46, 9.61, 23.17], [2.45, 4.67, 23.9], [0.82, 2.03, 24.51], [2.46, 7.32, 24.68], [2.47, 0.68, 25.17], [0.8, 4.11, 25.19], [0.83, 9.05, 25.5], [0.79, 6.07, 26.14], [2.44, 3.73, 26.66], [2.5, 0.73, 27.32], [2.38, 5.73, 27.63], [0.83, 9.01, 27.65], [0.88, 2.52, 28.18], [2.46, 7.78, 28.08], [0.69, 5.07, 28.95], [3.05, 7.4, 46.93], [1.41, 7.92, 45.99], [3.04, 8.99, 45.1], [1.4, 6.44, 44.66], [3.04, 5.53, 43.76], [1.4, 9.52, 42.85], [3.04, 7.07, 42.48], [1.4, 7.98, 41.58], [3.04, 8.89, 40.68], [1.41, 6.44, 40.3], [3.04, 5.52, 39.41], [1.41, 9.53, 38.51], [3.04, 7.06, 38.13], [1.4, 7.98, 37.23], [3.04, 8.89, 36.33], [1.41, 6.44, 35.96], [3.04, 5.52, 35.06], [1.4, 9.49, 34.12], [3.1, 7.02, 33.67], [1.43, 7.94, 32.83], [2.98, 8.81, 31.85], [1.66, 6.39, 31.4], [0.01, 5.45, 30.65], [1.0, 0.14, 29.67], [3.05, 2.48, 46.93], [1.41, 3.01, 45.99], [3.04, 4.08, 45.1], [1.4, 1.53, 44.66], [3.04, 0.61, 43.76], [1.4, 4.61, 42.85], [3.04, 2.15, 42.48], [1.4, 3.06, 41.58], [3.04, 3.98, 40.68], [1.41, 1.52, 40.3], [3.04, 0.61, 39.41], [1.41, 4.61, 38.51], [3.04, 2.15, 38.13], [1.4, 3.06, 37.23], [3.04, 3.98, 36.33], [1.41, 1.52, 35.96], [3.04, 0.61, 35.06], [1.41, 4.66, 34.13], [2.98, 2.23, 33.88], [1.37, 3.08, 32.96], [3.08, 4.03, 32.0], [1.17, 1.4, 31.92], [2.75, 0.71, 30.87], [2.55, 2.42, 29.92]], "relaxed_positions_A": [[0.82, 9.71, 6.83], [2.46, 2.83, 7.44], [0.82, 7.48, 7.58], [0.82, 4.0, 7.94], [2.46, 0.72, 7.81], [2.45, 5.59, 8.03], [2.46, 8.48, 9.04], [0.82, 1.16, 9.43], [0.82, 4.18, 10.04], [0.82, 9.05, 10.41], [2.46, 5.62, 10.41], [2.46, 2.37, 10.88], [0.82, 6.92, 11.06], [2.46, 9.59, 11.7], [2.46, 4.69, 12.41], [0.82, 2.03, 12.98], [2.46, 7.31, 13.15], [2.46, 0.69, 13.63], [0.82, 4.12, 13.69], [0.82, 9.04, 14.05], [0.82, 6.11, 14.67], [2.46, 3.72, 15.15], [2.46, 0.79, 15.77], [2.46, 5.71, 16.13], [0.82, 9.14, 16.19], [0.82, 2.51, 16.67], [2.46, 7.8, 16.84], [0.82, 5.13, 17.41], [0.82, 0.22, 18.16], [2.46, 2.88, 18.74], [0.82, 7.43, 18.91], [0.82, 4.23, 19.39], [2.46, 0.8, 19.44], [2.46, 5.71, 19.81], [2.46, 8.64, 20.43], [0.82, 1.19, 20.91], [0.82, 4.12, 21.53], [0.82, 9.03, 21.89], [2.46, 5.6, 21.95], [2.46, 2.4, 22.42], [0.82, 6.95, 22.59], [2.46, 9.61, 23.17], [2.45, 4.68, 23.91], [0.83, 2.03, 24.54], [2.46, 7.32, 24.65], [2.48, 0.67, 25.16], [0.81, 4.12, 25.19], [0.84, 9.04, 25.51], [0.8, 6.09, 26.15], [2.45, 3.75, 26.67], [2.51, 0.72, 27.34], [2.4, 5.74, 27.61], [0.84, 9.0, 27.65], [0.88, 2.52, 28.15], [2.48, 7.77, 28.13], [0.71, 5.08, 28.96], [3.0, 7.41, 46.86], [1.36, 7.94, 45.93], [2.99, 9.0, 45.04], [1.35, 6.46, 44.6], [2.99, 5.54, 43.7], [1.35, 9.54, 42.79], [2.99, 7.08, 42.42], [1.35, 7.99, 41.52], [2.99, 8.9, 40.62], [1.35, 6.45, 40.24], [2.99, 5.54, 39.35], [1.35, 9.54, 38.44], [2.99, 7.08, 38.07], [1.35, 7.99, 37.17], [2.99, 8.9, 36.27], [1.35, 6.45, 35.89], [2.99, 5.54, 35.0], [1.35, 9.48, 34.1], [3.04, 7.04, 33.66], [1.36, 7.95, 32.78], [2.94, 8.83, 31.85], [1.58, 6.41, 31.4], [-0.09, 5.48, 30.59], [1.01, 0.13, 29.69], [3.0, 2.49, 46.86], [1.36, 3.02, 45.93], [2.99, 4.09, 45.04], [1.35, 1.54, 44.6], [2.99, 0.63, 43.7], [1.35, 4.62, 42.79], [2.99, 2.17, 42.42], [1.35, 3.08, 41.52], [2.99, 3.99, 40.62], [1.35, 1.54, 40.24], [2.99, 0.62, 39.35], [1.35, 4.62, 38.44], [2.99, 2.16, 38.07], [1.35, 3.08, 37.17], [2.99, 3.99, 36.27], [1.35, 1.54, 35.89], [2.99, 0.62, 35.0], [1.36, 4.66, 34.11], [2.93, 2.26, 33.85], [1.33, 3.1, 32.88], [3.01, 4.07, 31.98], [1.15, 1.4, 31.9], [2.72, 0.71, 30.82], [2.55, 2.43, 29.91]], "largest_force_eV_per_A": 0.047}, "notes_on_the_results": {"warnings": ["The joined cell has rearranged, moving an atom of F in ZnF₂ by 2.5 Å, and another search could end elsewhere.", "The crystals have begun to react or mix, and the values include that. These atoms have lost at least half of their shortest bonds to their own crystal, and are bonded to the other: 1 F of ZnF₂ (from Zn to Sr)."]}, "run_times": ["structure search with the learned potential PET-MAD and D3 (104 atoms): 311 s on 16 vCPUs (AMD EPYC).", "r²SCAN+rVV10 potentials and edges of a bulk crystal in our DFT code, 2 runs (6 to 28 atoms): 5 to 10 s each on 16 vCPUs (AMD EPYC).", "HSE06 band edges of a bulk crystal in our DFT code (28 atoms): 8 s on 60 vCPUs (AMD EPYC).", "HSE06 band edges of a bulk crystal in our DFT code (6 atoms): 7 s on 16 vCPUs (AMD EPYC).", "r²SCAN+rVV10 relaxation of a slab in our DFT code, 3 runs (48 to 104 atoms): 52 to 290 s each on 16 vCPUs (AMD EPYC, Intel Xeon).", "r²SCAN+rVV10 single point of a slab in our DFT code, 3 runs (48 to 104 atoms): 13 to 66 s each on 16 vCPUs (AMD EPYC)."]}